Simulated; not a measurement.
{"material": "R-3m KPrS₂(10-14) on P4₂/mnm SnO₂(101)", "family": "junctions of semiconductors and insulators", "design": {"substrate": "SnO2", "film": "KPrS2", "fit": 1}, "method": "One abrupt interface between two stoichiometric slabs in vacuum, at 0 K, with the film strained to the substrate. Indices are on the axes of each space group's standard setting. Each crystal was relaxed beforehand in r²SCAN+rVV10 in VASP. The learned potential PET-MAD ranked its faces and endings, and with D3 chose the arrangement, and but for magnetic metals and some other magnets set the film's thinning and inner displacements and each slab's far face, which DFT holds as they are. r²SCAN+rVV10 in our DFT code (PAW, 480 eV, dipole correction) relaxed up to 6 Å on each side of the interface, and the same atoms of each slab alone, for up to three pairs of endings. The values are those of the pair with the highest work of separation less the cost of its two cuts, which is the potential's less what the bare slabs gain in DFT. Band edges are those of the unstrained bulk crystals in HSE06, plus any spin–orbit shift from r²SCAN in VASP, lined up by the atoms' potentials in each slab's middle, and followed to the interface along any field there.", "check_against_measurements": {"summary": "The valence offsets were compared with published measurements on 103 pairs, whatever face was measured, and the conduction offsets on 40, many of them derived from measured gaps. They were 0.91 and 0.93 eV off (root mean square). Half of the valence offsets were within 0.38 eV, but 19 missed by over 1 eV, and the worst by 3.9 eV. Sorted afterwards, those with a face that is said to be made neutral by a partly filled plane, or with a warning of a field, did no better than predicting no change, and those with a gap of over 6 eV were about 1.2 eV off. The work and the dipole are unchecked. About a fifth of the library was added after this comparison: most of its magnets, ordered alloys and semimetals, every crystal of over 24 atoms, and those with Pr, Nd or a noble gas.", "properties": {"valence offset": {"bar": "missed, with a mean error in a change of 0.92 eV, against a bar of 0.35 and 1.76 for predicting no change", "least_change_taken_as_resolved": "0.95 eV"}, "conduction offset": {"bar": "missed, with a mean error in a change of 0.70 eV, against a bar of 0.35 and 1.42 for predicting no change", "least_change_taken_as_resolved": "0.95 eV"}}}, "warnings": ["The 4f electrons of Pr are held in the core, as for a trivalent atom, by pslibrary's PAW files with an added f projector that was set by agreement with VASP.", "In real KPrS₂, 4f levels can lie inside this gap, which may then be narrower, and neither code has them.", "Nothing tests how far the two crystals would react in time, or whether this interface could be grown. Other faces, endings or oxygen contents can give very different values."], "substrate": {"formula": "SnO2", "space_group": "P4_2/mnm", "lattice_lengths_A": [4.752, 4.752, 3.205], "face": "(101)", "cells_in_the_ending": 1, "outer_planes_before_relaxing": "O₂, Sn₂ at 0.8 Å, O₂ at 1.6 Å, O₂ at 2.7 Å", "on_the_relaxed_bare_face": "each element's outermost atom lies at a depth of 0.0 Å for O and 0.9 Å for Sn", "hse06_gap_eV": 2.85, "r2scan_rvv10_gap_without_spin_orbit_coupling_eV": 1.75, "spin_orbit_coupling_included": true, "bare_ionisation_energy_eV": 8.7, "bare_electron_affinity_eV": 5.85}, "film": {"formula": "KPrS2", "space_group": "R-3m", "lattice_lengths_A": [4.207, 4.207, 21.896], "face": "(10-14)", "cells_in_the_ending": 1, "outer_planes_before_relaxing": "KPrS, S at 0.3 Å", "on_the_relaxed_bare_face": "each element's outermost atom lies at a depth of 0.0 Å for S, 0.0 Å for K and 0.3 Å for Pr", "note": "The lattice lengths are the unstrained crystal's, and the bare levels the strained film's.", "hse06_gap_eV": 3.08, "r2scan_rvv10_gap_without_spin_orbit_coupling_eV": 2.54, "spin_orbit_coupling_included": true, "bare_ionisation_energy_eV": 5.36, "bare_electron_affinity_eV": 2.29}, "fit": "3 cells of KPrS₂(10-14) on 4 of SnO₂(101), with [12-3-1] along [010], in 108.9 Å² and 240 atoms; the film is strained by +2.2% and −3.7% in the plane and +0.7% along its normal", "values": {"valence_offset_eV": 1.62, "conduction_offset_eV": 1.84, "work_of_separation_J_per_m2": 0.95, "shortest_distance_across_A": 2.4, "interface_dipole_eV": -1.72, "alignment": "staggered (type II), with the lower conduction edge in SnO₂ and the higher valence edge in KPrS₂"}, "standard_errors": {}, "definitions": {"valence_offset_eV": "The film's valence edge less the substrate's.", "conduction_offset_eV": "The film's conduction edge less the substrate's.", "work_of_separation_J_per_m2": "The energy to part the interface into two relaxed slabs, with the film still strained.", "shortest_distance_across_A": "The shortest distance between an atom of the substrate and one of the film.", "interface_dipole_eV": "How far joining raises the film's levels against the substrate's, from where a common vacuum level puts them."}, "search": ["the learned potential PET-MAD, with D3's dispersion, relaxed 32 placings, and has a work of separation of 0.97 J/m² for this one", "SnO₂ ends, before relaxing and in one cell of its face, in O₂, Sn₂ at 0.8 Å, O₂ at 1.6 Å, O₂ at 2.7 Å", "KPrS₂ ends, before relaxing and in one cell of its face, in KPrS, S at 0.3 Å", "the potential has no spin, and was given La in place of Pr"], "other_endings": [], "bonding": "shortest distance across 2.40 Å (Pr–O, the film's atom first); contacts within 1.17 times their covalent radii and 0.7 Å of both atoms' shortest: Pr–O 3.7 per nm² at 2.40–2.50 Å, S–Sn 2.8 per nm² at 2.51–2.64 Å, K–O 4.6 per nm² at 2.55–3.04 Å", "structure": {"cell_A": [[-9.504, 0.0, 0.0], [-4.752, -11.463, 0.0], [0.0, 0.0, 50.4]], "symbols": "O O Sn Sn O O O O Sn Sn O O O O Sn Sn O O O O Sn Sn O O O O Sn Sn O O O O Sn Sn O O O O Sn Sn O O O O Sn Sn O O O O Sn Sn O O O O Sn Sn O O O O Sn Sn O O O O Sn Sn O O O O Sn Sn O O O O Sn Sn O O O O Sn Sn O O O O Sn Sn O O O O Sn Sn O O O O Sn Sn O O O O Sn Sn O O O O Sn Sn O O O O Sn Sn O O O O Sn Sn O O O O Sn Sn O O O O Sn Sn O O O O Sn Sn O O O O Sn Sn O O O O Sn Sn O O O O Sn Sn O O S K Pr S S K Pr S S K Pr S S K Pr S S K Pr S S K Pr S S K Pr S S K Pr S S K Pr S S K Pr S S K Pr S S K Pr S S K Pr S S K Pr S S K Pr S S K Pr S S K Pr S S K Pr S", "substrate_atoms": 168, "positions_from_the_learned_potential_A": [[-8.01, -1.88, 7.45], [-8.63, -4.74, 7.45], [-9.32, -0.64, 8.32], [-7.31, -3.5, 8.32], [-6.22, -5.22, 9.02], [-5.66, -2.35, 9.02], [-8.05, -3.7, 10.2], [-8.58, -0.84, 10.2], [-9.54, -2.51, 10.93], [-7.1, -5.37, 10.93], [-6.2, -1.3, 11.75], [-5.68, -4.16, 11.75], [-8.05, -5.5, 12.78], [-8.58, -2.63, 12.78], [-9.5, -4.3, 13.59], [-7.13, -1.43, 13.59], [-6.2, -3.09, 14.4], [-5.68, -0.23, 14.4], [-8.05, -1.56, 15.43], [-8.58, -4.43, 15.43], [-9.5, -0.36, 16.25], [-7.13, -3.22, 16.25], [-6.2, -4.88, 17.06], [-5.68, -2.02, 17.06], [-8.05, -3.35, 18.09], [-8.58, -0.49, 18.09], [-9.5, -2.15, 18.9], [-7.13, -5.01, 18.9], [-6.2, -0.94, 19.71], [-5.68, -3.81, 19.71], [-8.03, -5.14, 20.75], [-8.58, -2.26, 20.76], [-9.48, -3.94, 21.51], [-7.12, -1.07, 21.53], [-6.19, -2.71, 22.32], [-5.72, -5.56, 22.48], [-7.98, -1.18, 23.49], [-8.63, -4.07, 23.39], [-9.58, -5.85, 24.0], [-7.02, -2.86, 24.15], [-6.57, -4.44, 25.15], [-5.42, -1.77, 25.03], [-3.26, -1.88, 7.45], [-3.88, -4.74, 7.45], [-4.57, -0.64, 8.32], [-2.56, -3.5, 8.32], [-10.97, -5.22, 9.02], [-10.42, -2.35, 9.02], [-3.3, -3.7, 10.2], [-3.83, -0.84, 10.2], [-4.78, -2.51, 10.93], [-2.34, -5.37, 10.93], [-1.45, -1.3, 11.75], [-10.43, -4.16, 11.75], [-3.3, -5.5, 12.78], [-3.83, -2.63, 12.78], [-4.75, -4.3, 13.59], [-2.38, -1.43, 13.59], [-1.45, -3.09, 14.4], [-0.92, -0.23, 14.4], [-3.3, -1.56, 15.43], [-3.83, -4.43, 15.43], [-4.75, -0.36, 16.25], [-2.38, -3.22, 16.25], [-10.96, -4.88, 17.06], [-0.92, -2.02, 17.06], [-3.3, -3.35, 18.09], [-3.83, -0.49, 18.09], [-4.75, -2.15, 18.9], [-2.38, -5.01, 18.9], [-1.45, -0.94, 19.71], [-10.43, -3.81, 19.71], [-3.32, -5.16, 20.77], [-3.86, -2.3, 20.78], [-4.74, -3.98, 21.6], [-2.42, -1.09, 21.52], [-1.45, -2.75, 22.29], [-10.48, -5.58, 22.25], [-3.16, -1.21, 23.49], [-3.86, -4.04, 23.6], [-5.01, -5.75, 24.45], [-2.13, -3.0, 24.16], [-10.84, -4.63, 25.05], [-0.81, -1.73, 25.03], [-8.01, -7.61, 7.45], [-8.63, -10.47, 7.45], [-9.32, -6.37, 8.32], [-7.31, -9.24, 8.32], [-6.22, -10.95, 9.02], [-5.66, -8.08, 9.02], [-8.05, -9.44, 10.2], [-8.58, -6.57, 10.2], [-9.54, -8.24, 10.93], [-7.1, -11.11, 10.93], [-6.2, -7.03, 11.75], [-5.68, -9.9, 11.75], [-8.05, -11.23, 12.78], [-8.58, -8.37, 12.78], [-9.5, -10.03, 13.59], [-7.13, -7.16, 13.59], [-6.2, -8.82, 14.4], [-5.68, -5.96, 14.4], [-8.05, -7.29, 15.43], [-8.58, -10.16, 15.43], [-9.5, -6.09, 16.25], [-7.13, -8.95, 16.25], [-6.2, -10.61, 17.06], [-5.68, -7.75, 17.06], [-8.05, -9.08, 18.09], [-8.58, -6.22, 18.09], [-9.5, -7.88, 18.9], [-7.13, -10.75, 18.9], [-6.2, -6.68, 19.71], [-5.68, -9.54, 19.71], [-8.07, -10.87, 20.75], [-8.58, -8.0, 20.76], [-9.51, -9.64, 21.56], [-7.11, -6.8, 21.54], [-6.15, -8.46, 22.28], [-5.69, -11.34, 22.26], [-8.09, -7.04, 23.35], [-8.52, -9.86, 23.41], [-4.77, -0.11, 24.13], [-6.96, -8.75, 24.08], [-6.16, -10.3, 25.08], [-6.03, -7.37, 25.11], [-3.26, -7.61, 7.45], [-13.38, -10.47, 7.45], [-4.57, -6.37, 8.32], [-12.06, -9.24, 8.32], [-10.97, -10.95, 9.02], [-10.42, -8.08, 9.02], [-12.8, -9.44, 10.2], [-3.83, -6.57, 10.2], [-4.78, -8.24, 10.93], [-11.85, -11.11, 10.93], [-10.96, -7.03, 11.75], [-10.43, -9.9, 11.75], [-12.8, -11.23, 12.78], [-3.83, -8.37, 12.78], [-4.75, -10.03, 13.59], [-11.88, -7.16, 13.59], [-10.96, -8.82, 14.4], [-10.43, -5.96, 14.4], [-3.3, -7.29, 15.43], [-13.33, -10.16, 15.43], [-4.75, -6.09, 16.25], [-11.88, -8.95, 16.25], [-10.96, -10.61, 17.06], [-10.43, -7.75, 17.06], [-12.8, -9.08, 18.09], [-3.83, -6.22, 18.09], [-4.75, -7.88, 18.9], [-11.88, -10.75, 18.9], [-10.96, -6.68, 19.71], [-10.43, -9.54, 19.71], [-12.77, -10.88, 20.75], [-3.82, -8.02, 20.74], [-4.7, -9.69, 21.52], [-11.95, -6.83, 21.6], [-10.98, -8.47, 22.43], [-10.4, -11.34, 22.32], [-3.4, -6.95, 23.53], [-13.33, -9.9, 23.42], [-0.19, -0.09, 24.09], [-11.88, -8.66, 24.32], [-10.71, -10.26, 25.08], [-10.48, -7.29, 25.05], [-7.39, -8.9, 42.95], [-4.43, -9.69, 42.87], [-9.88, -7.73, 42.69], [-3.02, -6.64, 42.65], [-10.02, -7.81, 39.88], [-7.09, -8.63, 39.76], [-11.08, -10.54, 39.77], [-4.17, -9.44, 39.6], [-11.12, -10.57, 36.85], [-9.77, -7.59, 36.68], [-4.23, -9.51, 36.68], [-8.42, -4.61, 36.51], [-4.23, -9.54, 33.8], [-10.8, -10.38, 33.63], [-6.84, -8.48, 33.63], [-9.45, -7.4, 33.46], [-6.84, -8.58, 30.77], [-3.92, -9.31, 30.56], [-9.48, -7.42, 30.54], [-12.04, -6.33, 30.19], [-9.14, -7.53, 27.83], [-8.01, -4.43, 27.47], [-11.45, -6.11, 27.0], [-12.86, -8.69, 26.61], [-1.05, -1.26, 42.95], [-7.6, -2.04, 42.87], [-3.54, -0.09, 42.69], [-10.94, -10.46, 42.65], [-3.69, -0.17, 39.88], [-0.75, -0.99, 39.76], [-4.74, -2.9, 39.77], [-7.34, -1.79, 39.6], [-4.79, -2.93, 36.85], [-8.19, -11.41, 36.68], [-7.4, -1.86, 36.68], [-6.84, -8.44, 36.51], [-7.4, -1.9, 33.8], [-4.47, -2.74, 33.63], [-0.51, -0.83, 33.63], [-7.87, -11.23, 33.46], [-0.6, -0.85, 30.78], [-7.16, -1.67, 30.67], [-7.98, -11.31, 30.49], [-10.54, -10.11, 30.46], [-8.13, -11.37, 27.59], [-6.27, -8.45, 27.46], [-10.63, -10.19, 27.48], [-7.02, -1.36, 27.7], [-8.97, -5.08, 42.95], [-6.02, -5.87, 42.87], [-1.96, -3.91, 42.69], [-4.6, -2.82, 42.65], [-2.1, -3.99, 39.88], [-8.67, -4.81, 39.76], [-3.16, -6.72, 39.77], [-5.75, -5.61, 39.6], [-3.2, -6.75, 36.85], [-1.85, -3.77, 36.68], [-5.81, -5.68, 36.68], [-0.5, -0.79, 36.51], [-5.82, -5.72, 33.8], [-2.88, -6.56, 33.63], [-8.43, -4.65, 33.63], [-1.53, -3.58, 33.46], [-8.45, -4.68, 30.77], [-5.5, -5.57, 30.41], [-1.64, -3.62, 30.48], [-4.27, -2.53, 30.35], [-1.73, -3.38, 27.78], [-0.45, -0.67, 27.47], [-4.53, -2.5, 27.29], [-4.61, -5.38, 26.94]], "relaxed_positions_A": [[-8.01, -1.88, 7.45], [-8.63, -4.74, 7.45], [-9.32, -0.64, 8.32], [-7.31, -3.5, 8.32], [-6.22, -5.22, 9.02], [-5.66, -2.35, 9.02], [-8.05, -3.7, 10.2], [-8.58, -0.84, 10.2], [-9.54, -2.51, 10.93], [-7.1, -5.37, 10.93], [-6.2, -1.3, 11.75], [-5.68, -4.16, 11.75], [-8.05, -5.5, 12.78], [-8.58, -2.63, 12.78], [-9.5, -4.3, 13.59], [-7.13, -1.43, 13.59], [-6.2, -3.09, 14.4], [-5.68, -0.23, 14.4], [-8.05, -1.56, 15.43], [-8.58, -4.43, 15.43], [-9.5, -0.36, 16.25], [-7.13, -3.22, 16.25], [-6.2, -4.88, 17.06], [-5.68, -2.02, 17.06], [-8.05, -3.35, 18.09], [-8.58, -0.49, 18.09], [-9.5, -2.15, 18.9], [-7.13, -5.01, 18.9], [-6.2, -0.94, 19.71], [-5.68, -3.81, 19.71], [-8.04, -5.14, 20.74], [-8.56, -2.24, 20.75], [-9.47, -3.91, 21.52], [-7.08, -1.04, 21.55], [-6.21, -2.74, 22.29], [-5.73, -5.55, 22.47], [-7.99, -1.17, 23.43], [-8.61, -4.08, 23.38], [-9.58, -5.86, 23.99], [-7.05, -2.84, 24.12], [-6.5, -4.37, 25.18], [-5.49, -1.79, 24.93], [-3.26, -1.88, 7.45], [-3.88, -4.74, 7.45], [-4.57, -0.64, 8.32], [-2.56, -3.5, 8.32], [-10.97, -5.22, 9.02], [-10.42, -2.35, 9.02], [-3.3, -3.7, 10.2], [-3.83, -0.84, 10.2], [-4.78, -2.51, 10.93], [-2.34, -5.37, 10.93], [-1.45, -1.3, 11.75], [-10.43, -4.16, 11.75], [-3.3, -5.5, 12.78], [-3.83, -2.63, 12.78], [-4.75, -4.3, 13.59], [-2.38, -1.43, 13.59], [-1.45, -3.09, 14.4], [-0.92, -0.23, 14.4], [-3.3, -1.56, 15.43], [-3.83, -4.43, 15.43], [-4.75, -0.36, 16.25], [-2.38, -3.22, 16.25], [-10.96, -4.88, 17.06], [-0.92, -2.02, 17.06], [-3.3, -3.35, 18.09], [-3.83, -0.49, 18.09], [-4.75, -2.15, 18.9], [-2.38, -5.01, 18.9], [-1.45, -0.94, 19.71], [-10.43, -3.81, 19.71], [-3.33, -5.16, 20.76], [-3.84, -2.3, 20.77], [-4.73, -3.96, 21.62], [-2.42, -1.08, 21.55], [-1.44, -2.75, 22.31], [-10.48, -5.57, 22.24], [-3.14, -1.22, 23.49], [-3.83, -4.05, 23.6], [-5.02, -5.72, 24.43], [-2.12, -2.96, 24.21], [-10.8, -4.63, 25.04], [-0.72, -1.72, 25.0], [-8.01, -7.61, 7.45], [-8.63, -10.47, 7.45], [-9.32, -6.37, 8.32], [-7.31, -9.24, 8.32], [-6.22, -10.95, 9.02], [-5.66, -8.08, 9.02], [-8.05, -9.44, 10.2], [-8.58, -6.57, 10.2], [-9.54, -8.24, 10.93], [-7.1, -11.11, 10.93], [-6.2, -7.03, 11.75], [-5.68, -9.9, 11.75], [-8.05, -11.23, 12.78], [-8.58, -8.37, 12.78], [-9.5, -10.03, 13.59], [-7.13, -7.16, 13.59], [-6.2, -8.82, 14.4], [-5.68, -5.96, 14.4], [-8.05, -7.29, 15.43], [-8.58, -10.16, 15.43], [-9.5, -6.09, 16.25], [-7.13, -8.95, 16.25], [-6.2, -10.61, 17.06], [-5.68, -7.75, 17.06], [-8.05, -9.08, 18.09], [-8.58, -6.22, 18.09], [-9.5, -7.88, 18.9], [-7.13, -10.75, 18.9], [-6.2, -6.68, 19.71], [-5.68, -9.54, 19.71], [-8.07, -10.88, 20.74], [-8.58, -8.02, 20.75], [-9.51, -9.66, 21.58], [-7.12, -6.79, 21.54], [-6.14, -8.45, 22.26], [-5.69, -11.33, 22.26], [-8.1, -7.03, 23.34], [-8.5, -9.83, 23.43], [-4.68, -0.06, 24.3], [-6.94, -8.74, 24.07], [-6.06, -10.25, 25.06], [-6.04, -7.34, 25.07], [-3.26, -7.61, 7.45], [-13.38, -10.47, 7.45], [-4.57, -6.37, 8.32], [-12.06, -9.24, 8.32], [-10.97, -10.95, 9.02], [-10.42, -8.08, 9.02], [-12.8, -9.44, 10.2], [-3.83, -6.57, 10.2], [-4.78, -8.24, 10.93], [-11.85, -11.11, 10.93], [-10.96, -7.03, 11.75], [-10.43, -9.9, 11.75], [-12.8, -11.23, 12.78], [-3.83, -8.37, 12.78], [-4.75, -10.03, 13.59], [-11.88, -7.16, 13.59], [-10.96, -8.82, 14.4], [-10.43, -5.96, 14.4], [-3.3, -7.29, 15.43], [-13.33, -10.16, 15.43], [-4.75, -6.09, 16.25], [-11.88, -8.95, 16.25], [-10.96, -10.61, 17.06], [-10.43, -7.75, 17.06], [-12.8, -9.08, 18.09], [-3.83, -6.22, 18.09], [-4.75, -7.88, 18.9], [-11.88, -10.75, 18.9], [-10.96, -6.68, 19.71], [-10.43, -9.54, 19.71], [-12.76, -10.87, 20.75], [-3.81, -8.02, 20.72], [-4.7, -9.68, 21.51], [-11.95, -6.82, 21.6], [-10.98, -8.45, 22.41], [-10.34, -11.37, 22.39], [-3.42, -6.94, 23.5], [-13.32, -9.88, 23.37], [-0.13, -0.07, 24.07], [-11.91, -8.65, 24.29], [-10.83, -10.24, 24.99], [-10.54, -7.27, 25.0], [-7.54, -8.89, 42.76], [-4.58, -9.67, 42.68], [-10.03, -7.71, 42.5], [-3.17, -6.62, 42.45], [-10.17, -7.8, 39.68], [-7.24, -8.61, 39.56], [-11.23, -10.53, 39.58], [-4.32, -9.42, 39.41], [-11.27, -10.55, 36.66], [-9.93, -7.58, 36.49], [-4.38, -9.49, 36.49], [-8.57, -4.6, 36.32], [-4.39, -9.52, 33.6], [-10.96, -10.37, 33.43], [-7.0, -8.46, 33.43], [-9.61, -7.39, 33.26], [-6.96, -8.6, 30.58], [-4.02, -9.27, 30.43], [-9.57, -7.37, 30.38], [-12.12, -6.27, 29.99], [-9.21, -7.55, 27.68], [-8.21, -4.37, 27.31], [-11.52, -6.09, 26.93], [-12.92, -8.66, 26.58], [-1.2, -1.24, 42.76], [-7.75, -2.03, 42.68], [-3.7, -0.07, 42.5], [-11.09, -10.44, 42.45], [-3.84, -0.15, 39.68], [-0.91, -0.97, 39.56], [-4.89, -2.89, 39.58], [-7.49, -1.78, 39.41], [-4.94, -2.91, 36.66], [-8.34, -11.4, 36.49], [-7.55, -1.85, 36.49], [-6.99, -8.42, 36.32], [-7.55, -1.88, 33.6], [-4.62, -2.73, 33.43], [-0.66, -0.82, 33.43], [-8.02, -11.21, 33.26], [-0.74, -0.81, 30.57], [-7.29, -1.64, 30.49], [-8.09, -11.26, 30.5], [-10.62, -10.08, 30.28], [-8.37, -11.44, 26.71], [-6.31, -8.34, 27.4], [-10.75, -10.18, 27.39], [-7.23, -1.31, 27.51], [-9.12, -5.06, 42.76], [-6.17, -5.85, 42.68], [-2.11, -3.89, 42.5], [-4.76, -2.8, 42.45], [-2.25, -3.98, 39.68], [-8.83, -4.79, 39.56], [-3.31, -6.71, 39.58], [-5.9, -5.6, 39.41], [-3.35, -6.73, 36.66], [-2.01, -3.76, 36.49], [-5.97, -5.67, 36.49], [-0.65, -0.78, 36.32], [-5.97, -5.7, 33.6], [-3.04, -6.55, 33.43], [-8.58, -4.64, 33.43], [-1.69, -3.57, 33.26], [-8.59, -4.64, 30.56], [-5.6, -5.52, 30.31], [-1.76, -3.56, 30.3], [-4.38, -2.43, 30.13], [-1.94, -3.27, 27.54], [-0.65, -0.53, 27.36], [-4.77, -2.59, 27.11], [-4.7, -5.46, 26.96]], "largest_force_eV_per_A": 0.077}, "run_times": ["structure search with the learned potential PET-MAD and D3 (240 atoms): 543 s on 16 vCPUs (Intel Xeon).", "r²SCAN+rVV10 potentials and edges of a bulk crystal in our DFT code, 2 runs (4 to 6 atoms): 5 to 6 s each on 16 vCPUs (AMD EPYC, Intel Xeon).", "HSE06 band edges of a bulk crystal in our DFT code (6 atoms): 5 s on 16 vCPUs (AMD EPYC).", "HSE06 band edges of a bulk crystal in our DFT code (4 atoms): 12 s on 16 vCPUs (AMD EPYC).", "r²SCAN+rVV10 relaxation of a slab in our DFT code, 3 runs (72 to 240 atoms): 78 to 1,082 s each on 16 vCPUs (AMD EPYC).", "r²SCAN+rVV10 single point of a slab in our DFT code (240 atoms): 266 s on 60 vCPUs (Intel Xeon).", "r²SCAN+rVV10 single point of a slab in our DFT code, 2 runs (72 to 168 atoms): 36 to 138 s each on 16 vCPUs (AMD EPYC)."]}